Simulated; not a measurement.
{"formula": "NiGaCr4Se8", "space_group": "F-43m", "property": "surface energy and band edges", "of": {"face": "(3 1 1)", "terminations": ["Se (out of 3 Se), with Se at 0.14 Å, Ga at 0.44 Å and 2 Cr at 0.89 Å beneath it as cut", "Cr, with 2 Se (out of 3 Se) at 0.79 Å and Cr at 1.52 Å beneath it as cut"]}, "method": {"name": "r²SCAN on a slab", "program": "dft", "known_error": "We haven't tested such a face's values against measurement."}, "notes": ["The slab was started in the crystal's magnetic order, and no other was tried at the face.", "The surface stress is rough: in our test on one face of a metal, it went from 0.8 to 1.9 N/m with the mesh and the thickness.", "The moments are sizes, for each element's outermost atoms, however deep those lie. Each is within a sphere whose radius is about 0.4 of its atom's shortest bond, so a change in that bond at the face changes the value by that alone.", "The cut isn't flat, but goes round some atoms.", "The cut breaks 7.8 Cr–Se (2.55 to 2.59 Å), 3.3 Ni–Se (2.36 Å) and 1.1 Ga–Se (2.43 Å) bonds per nm², for the two new faces together.", "The slab's two sides differ, so its energy and stress are their means, and any pair of numbers is in the order of the terminations.", "The slab's atoms weren't shaken in DFT, so any distortion that orders the orbitals at the face may have been missed. In our tests with a U on six faces whose ions have a choice of orbitals, shaking lowered two surface energies, by 12 and 23%.", "The slab is bare and stoichiometric. A learned potential (PET-OMat) chose its cut and starting positions, from which r²SCAN relaxed it, with its middle held. A reconstruction may have been missed.", "The remaining notes are on the crystal's structure and ground state.", "r²SCAN's large moments can open a gap in a chalcogenide or pnictide of Fe, Co or Ni that is really a metal, as FeSe is, though a real gap may also be over twice as wide.", "r²SCAN can choose the wrong magnetic order, or give one to a crystal that really has none."], "caution": "Some of these results are doubtful; see the notes after them.", "structure": {"cell": {"a": 10.452}, "sites": [["Ni", "4a", 0, 0, 0], ["Ga", "4c", 0.25, 0.25, 0.25], ["Cr", "16e", 0.6301, 0.6301, 0.6301], ["Se", "16e", 0.3843, 0.3843, 0.3843], ["Se", "16e", 0.8699, 0.8699, 0.8699]], "relaxed_in": "r²SCAN", "starting_structure": "a guess, made by putting other elements into another crystal's structure, and relaxing or resizing it with learned potentials", "slab": {"atoms": 112, "thickness_A": 12.7, "surface_cell": {"a": 12.69, "b": 14.72, "gamma": 105.5}}}, "values": {"mean_surface_energy_J_per_m2": 0.62, "ionisation_energy_eV": null, "electron_affinity_eV": null, "highest_filled_level_of_the_slab_below_the_vacuum_eV": [5.41, 4.52], "mean_tensile_surface_stress_averaged_over_directions_N_per_m": -0.1, "outer_atoms_move_out_from_slab_middle_A": [{"Se": 0.02}, {"Cr": -0.36}], "moment_within_spheres_of_topmost_atoms_μB": [{"Cr": 2.84, "Ni": 0.61}, {"Cr": 3.05, "Ni": 1.02}], "their_moment_within_spheres_in_the_crystal_μB": [{"Cr": 2.89, "Ni": 0.94}, {"Cr": 2.89, "Ni": 0.94}]}, "ground_state": {"method": "r²SCAN", "program": "dft", "energy_above_hull_meV_per_atom": 1, "magnetic_order": "antiferromagnetic"}, "notes_on_the_results": {"notes": ["Those differ slightly, which adds to the error of any difference between the runs, and can by itself fail a check.", "Relaxing forms new Ni–Se bonds of 2.45 Å in place of severed ones.", "It moves Ni atoms by up to 2.3 Å, so the values are of a face that has rearranged, and may no longer end as it was cut.", "A thicker slab gave no result, so no band edges are given, and its other values are from one thin slab alone. A run needed more time or memory than it was given.", "The remaining notes are on the crystal's structure and ground state.", "In its magnetic order, a distortion strains the crystal by up to 1.8% and shifts atoms by up to 0.07 Å, which is averaged out in the structure that is given."]}, "run_times": {"this_property": ["The learned potential PET-OMat, first guess at the structure, which DFT may not use (28 atoms): 8 s on 4 vCPUs (Intel Xeon).", "The learned potential PET-OMat, screening and relaxations of candidate slabs, 5 runs: from 9 s (at most 96 atoms) to 3.4 min (at most 96 atoms, 5 faces) on 16 vCPUs, summing to 10 min.", "r²SCAN single point, 28 runs (spin-polarised): from 39 s (28 atoms, 4×4×4 k-mesh) to 20 min (168 atoms, 6 k-points, cell with vacuum) on 16 vCPUs, summing to 2.6 h.", "r²SCAN single point (28 atoms, 9 k-points, spin-polarised, cell with vacuum): 3.8 min on 4 vCPUs (Intel Xeon).", "r²SCAN single point (168 atoms, 20 k-points, spin-polarised, cell with vacuum): 44 min on 32 vCPUs (Intel Xeon).", "r²SCAN relaxation in a fixed cell, 12 runs (spin-polarised, cell with vacuum): from 31 s (28 atoms, 9 k-points, 6 steps) to 21 min (84 atoms, 15 k-points, 6 steps) on 16 vCPUs, summing to 94 min.", "r²SCAN relaxation in a fixed cell, 2 runs (168 atoms, spin-polarised, cell with vacuum): 22 min (4 k-points, 12 steps) and 28 min (9 k-points, 6 steps) on 32 vCPUs (Intel Xeon).", "HSE06 single point with band energies, 2 runs (28 atoms, 18 k-points, bands at 4 k-points, spin-polarised): 1.8 to 2.3 min each on 32 vCPUs (Intel Xeon).", "PBEsol+U single point, 6 runs (28 atoms, 4 k-points, spin-polarised): 11 to 19 s each on 4 vCPUs (AMD EPYC), summing to 99 s.", "PBEsol+U search for the lowest filling of the orbitals (28 atoms, 4 k-points, spin-polarised, light settings): 80 s on 16 vCPUs (AMD EPYC).", "r²SCAN single point with band energies (28 atoms, 18 k-points, bands at 1 k-point, spin-polarised): 2.7 min on 4 vCPUs (Intel Xeon).", "r²SCAN single point with band energies, 2 runs (spin-polarised): 20 s (28 atoms, 32 k-points, bands at 1 k-point) and 18 min (84 atoms, 40 k-points, bands at 14 k-points, cell with vacuum) on 16 vCPUs (Intel Xeon).", "HSE06 single point, 3 runs (spin-polarised, cell with vacuum): from 3.4 min (28 atoms, 9 k-points) to 51 min (56 atoms, 6 k-points) on 16 vCPUs, summing to 86 min.", "HSE06 single point (56 atoms, 6 k-points, spin-polarised, cell with vacuum): 24 min on 32 vCPUs (Intel Xeon).", "r²SCAN relaxation in a fixed cell (56 atoms, 6 k-points, spin-polarised, cell with vacuum, 7 steps): 94 min on 16 vCPUs (Intel Xeon).", "r²SCAN single point, out of memory (168 atoms, 20 k-points, spin-polarised, cell with vacuum): 45 s on 16 vCPUs (Intel Xeon).", "Together these used 189 vCPU-hours.", "These runs were for 5 cuts of its faces together."]}}